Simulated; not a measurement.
{"formula": "Mo8Mn", "space_group": "I4/mmm", "property": "magnetic ground state among collinear orders", "method": {"name": "r²SCAN", "program": "dft", "known_error": "On metals of V to Ni other than oxides and halides in our tests, it told rightly whether a magnet has a net moment or is an antiferromagnet in 82 of 96, made strong magnets' net moments 14% too large on average, and gave moments to 13 of 22 that have no magnetic order. Its competing phases and elements may have used any of our builds. Put on one zero, their energies agreed within 0.13 meV per atom in nine of ten, but about one magnetic run in fifty ended in another state."}, "notes": ["The moments are spins alone, and a site's is that within a sphere whose radius is about 0.4 of its atom's shortest bond.", "A label such as Mo1 counts that element's sites, in the structure's order.", "Plain r²SCAN's moments in the antiferromagnetic metals that we tested were about right where the measured ones are large, but 1 to 2 μB too high where those are about 2 μB or less. Plain r²SCAN also gives moments, small or large, to many metals that have no magnetic order."], "caution": "Some of these results are doubtful; see the notes after them.", "values": {"magnetic_order": "antiferromagnetic", "kind_of_order_is_decided_in_this_method": true, "net_moment_μB_per_formula_unit": 0.0, "site_moments_μB": {"Mo1": [0.28, -0.28], "Mo2": [0.17, -0.17], "Mn": [3.34, -3.34]}, "list_of_orders": [{"order": "the ground state's order (spins opposed in none of the Mn–Mn pairs at 3.15 Å and all at 6.82 Å)", "energy_meV_per_magnetic_atom": -118}, {"order": "spins opposed in none of the Mn–Mn pairs at 3.15 Å and half at 6.82 Å", "energy_meV_per_magnetic_atom": -34}, {"order": "spins opposed in half of the Mn–Mn pairs at 3.15 Å and 1/4 at 6.82 Å", "energy_meV_per_magnetic_atom": -18.3}, {"order": "parallel spins", "energy_meV_per_magnetic_atom": 0}, {"order": "spins opposed in all of the Mn–Mn pairs at 3.15 Å and half at 6.82 Å", "energy_meV_per_magnetic_atom": 67}]}, "structure": {"cell": {"a": 9.4, "c": 3.142}, "sites": [["Mo", "8h", 0.3324, 0.3324, 0], ["Mo", "8i", 0.3304, 0, 0], ["Mn", "2a", 0, 0, 0]], "relaxed_in": "r²SCAN", "starting_structure": "a guess, made by putting other elements into a known structure and scaling its cell"}, "ground_state": {"method": "r²SCAN", "program": "dft", "energy_above_hull_meV_per_atom": 47}, "notes_on_the_results": {"notes": ["By their coarse meshes of k-points, the list's energies can be several meV off.", "Spins are parallel out to 6.28 Å, and opposed in all of the Mn–Mn pairs at 6.83 Å and in all at 8.15 Å. The spins form alternating (100) layers, 4.7 Å apart.", "This is the lowest state found from six collinear starts. The list's distances and energies, per Mn, are from rougher runs with fewer k-points, on the structure relaxed from parallel spins. With the two compared states relaxed and with the full k-points, this state lies 121 meV per Mn below parallel spins. The list leaves out further states, from +34 up."]}}